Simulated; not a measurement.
{"formula": "FrLiPbO3", "space_group": "P2_1/m", "property": "band gap", "method": {"name": "HSE06, without phonons or spin–orbit coupling, but for the values that name the coupling", "program": "dft", "known_error": "In our tests on 150 semiconductors to which it gave 1 to 4 eV, HSE06 missed the measured gap by 0.3 eV on average, and was up to about 1 eV too narrow in ionic ones."}, "notes": ["HSE06's band edges were sought on its k-mesh, at points where the ground state's bands lie at or near their edges, and where its own levels pointed to a narrower gap. So a place that symmetry doesn't fix is usually taken from those bands, and is only rough.", "The change that spin–orbit coupling makes to the gap is from HSE06 made self-consistent with it.", "Coordinates of k are in the reciprocal axes of the conventional cell.", "The remaining notes are on the crystal's structure and ground state.", "Nearly all the compounds of Fr from which the hull is built are copies of like elements' compounds, so a missing competing phase is likelier than usual."], "structure": {"cell": {"a": 7.892, "b": 3.549, "c": 8.249, "beta": 113.99}, "sites": [["Fr", "2e", 0.2311, 0.25, 0.2711], ["Li", "2e", 0.0789, 0.25, 0.5948], ["Pb", "2e", 0.6851, 0.25, 0.1469], ["O", "2e", 0.1443, 0.25, 0.8553], ["O", "2e", 0.5154, 0.25, 0.865], ["O", "2e", 0.8247, 0.25, 0.4239]], "relaxed_in": "r²SCAN", "starting_structure": "a guess, made by putting other elements into another crystal's structure, with its cell estimated from like compounds, by learned potentials and a fit to DFT's volumes"}, "values": {"band_gap_eV": 2.55, "gap_type": "indirect", "valence_top_at": "near k = (0, 0.22, 0)", "conduction_bottom_at": "Γ", "least_direct_gap_eV": 2.68, "least_direct_gap_at": "Γ", "band_gap_with_spin_orbit_eV": 2.53, "least_direct_gap_with_spin_orbit_eV": 2.64}, "ground_state": {"method": "r²SCAN", "program": "dft", "energy_above_hull_meV_per_atom": 12, "band_gap_eV": 1.66, "band_gap_with_spin_orbit_eV": 1.66, "magnetic_order": "none"}, "run_times": {"this_property": ["HSE06 single point with band energies, 2 runs (12 atoms): 20 s (48 k-points, bands at 5 k-points) and 21 s (30 k-points, bands at 1 k-point) on 16 vCPUs (Intel Xeon).", "HSE06+SOC single point with band energies (12 atoms, 30 k-points, bands at 1 k-point): 6.7 min on 32 vCPUs (Intel Xeon).", "Together these used 3.7 vCPU-hours."]}}